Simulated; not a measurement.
{"property": "binding of a point defect to a dislocation", "host": "W", "host_structure": "bcc", "dislocation": "1/2⟨111⟩ edge dislocation", "burgers_vector": "1/2⟨111⟩, 2.73 Å long", "line": "⟨112⟩", "glide_plane": "{110}", "defect": "Sn in place of W", "series": ["Substitutes for W, and its vacancy, at the 1/2⟨111⟩ edge dislocation in W, by defect", "Sn in place of W at the dislocations of W, by dislocation", "Substitutional Sn at the 1/2⟨111⟩ edge dislocation in bcc elements, by host"], "definition": "The defect's energy in the perfect crystal less that at its best place found at the core, each over the same cell without it, so that a positive value means attraction. The defect is defined by the atoms added and removed, and may take any shape.", "cell": "A periodic cell of 609 atoms, 7.7 Å long along the line, has two straight dislocations of opposite sign. Each lies 24 Å from the nearest other, and the cell was strained to cancel its mean normal stresses across the line, which leaves shear stresses of up to 0.2 GPa. One dislocation takes the defect.", "method": "Plane-wave PAW DFT in our DFT code, at 0 K, with no vibrations or spin–orbit coupling. Every run has a cutoff of 330 eV (the middle of its fade, and below the program's default for many elements), with our DFT code's larger frozen core for W, and Gaussian smearing of 0.25 eV. PBEsol relaxed the structures, at its own lattice. The values in r²SCAN and RPBE are single points on those, scaled to each one's own volume. Each supercell's energy follows our DFT code's search for lower electronic states, magnetic ones included. The reference is a perfect supercell of 216 atoms with the same length along the line. Forces are under 0.02 eV/Å, with the atoms over 11 Å across the line from the defect held, on a 1×1×2 k-mesh that is shifted by a quarter step. Half-shifted meshes of 2×2×8 and 3×3×8 in the two cells, run from the same moments with no new search, change PBEsol's binding by +0.15 eV, which is added to each method's value. They also decide between places within 0.08 eV.", "search": "At the core the learned potential PET-MAD made 48 relaxations, from unlike sites and from random leaps. DFT relaxed 5 structures: the lowest of those and some sites picked for their strain or bonding. The perfect crystal was searched likewise, with 1 in DFT.", "known_errors": "This kind of calculation narrowly missed its check against measurements. r²SCAN gave 9 of 13 bindings within a factor of 1.5 (median error 18%), while H in Al, N in Fe, O in Ta and Ag in Al were 36 to 70% too weak. Differences between like cases had 13 of 16 signs right, but a median error of 53%, where 50% was allowed. That covers only the hosts Al, Fe, Ni, Cu, Ag, Ta and W. In a test with embedded-atom potentials, this cell bound a vacancy 6% more strongly in W and 2% more strongly in Fe than a cell over twice as wide. In 5 DFT repeats, a line at least half as long again changed the binding by 0.015 eV (3%) on average. In 11 random cases, a search twice as wide and from another seed changed none by over 0.03 eV (3%). On nine bindings in Al, Cu, Mo and W, eight of them in smaller cells, r²SCAN in VASP differed by 0.012 eV (2%) on average, and by at most 0.035 eV (9%). On 27 in Al, Nb and Ta it differed by 0.029 eV (4%) on average, and most for Fe, whose moments differed too: by 0.12 eV (14%) in Ta, and by 0.23 eV in Nb, where our DFT code found no binding. In 58 tests of r²SCAN, PBEsol and RPBE on small cells, these settings gave forces within 0.5% of those at 600 eV with the default cores.", "binding_energy_eV": {"PBEsol": 1.61, "r²SCAN": 1.69, "RPBE": 1.64}, "agreement": "All find attraction. They span 0.08 eV, or 5% of their mean size.", "by_place": {"about": "PBEsol's binding at each unlike place that it relaxed, on the relaxations' mesh, plus the finer meshes' change of the best place's binding. So the other rows can be 0.1 eV off.", "columns": ["x from the core's middle (Å)", "y", "the clean site's volume (% over the crystal's)", "nearest atoms", "binding (eV)"], "rows": [[0.3, 1.8, 16.7, "14 W at 2.76–3.44 Å", 1.61], [-0.7, 1.8, 16.0, "12 W at 2.76–3.40 Å", 1.58], [-1.0, -0.5, -2.9, "12 W at 2.57–3.18 Å", 0.36], [-4.7, -14.0, -0.1, "14 W at 2.79–3.17 Å", -0.01, "between the dislocations"], [-0.2, -2.9, -5.0, "14 W at 2.68–3.13 Å", -0.28]]}, "structures_in_PBEsol": {"about": "Of the main states. Atoms are given in Å from the guest, with z along the line, and at the core y normal to {110}. The crystal's nearest neighbours are 2.73 Å apart. A Löwdin charge depends on its basis, and suits only a comparison of the two places.", "clean_core": {"atoms_unlike_the_crystal's_by_common_neighbour_analysis_in_7.73_ang_of_line": {"other": 12}}, "at_the_core": {"ang_from_the_core's_middle": 1.8, "side": "away from the extra half-plane (stretched)", "clean_site's_Voronoi_volume_percent_over_the_crystal's": 16.7, "nearest_atoms": "14 W at 2.76–3.44 Å", "ang_off_its_site": 0.13, "host_atoms_that_moved_over_0.3_bonds": 0, "Lowdin_charge_e": -0.34, "moment_added_to_the_cell_muB": 0.0, "atoms": ["Sn 0.00 0.00 0.00", "W 0.39 -2.40 1.31", "W -0.44 -2.40 -1.29", "W 1.05 2.18 -1.34", "W -1.06 2.17 1.35", "W 1.33 -0.05 2.64", "W -1.34 -0.06 -2.63", "W -2.03 2.15 -1.28", "W 2.02 2.15 1.29", "W 3.30 0.05 0.03", "W -3.32 0.04 -0.03", "W 2.08 -2.34 -1.23", "W -2.12 -2.35 1.24", "W 2.30 0.02 -2.54", "W -2.32 0.01 2.54", "W 2.91 -2.27 1.35", "W -2.95 -2.28 -1.34"]}, "in_the_perfect_crystal": {"nearest_atoms": "14 W at 2.79–3.15 Å", "ang_off_its_site": 0.0, "host_atoms_that_moved_over_0.3_bonds": 0, "Lowdin_charge_e": -0.3, "moment_added_to_the_cell_muB": 0.0, "atoms": ["Sn 0.00 0.00 0.00", "W 0.94 0.00 2.63", "W -0.94 0.00 -2.63", "W -0.93 2.28 1.31", "W 0.93 -2.28 -1.32", "W 0.93 2.29 -1.32", "W -0.93 -2.29 1.32", "W 2.80 0.00 0.01", "W -2.80 0.00 -0.01", "W 1.82 0.00 -2.56", "W -1.82 0.00 2.56", "W 1.82 2.23 1.28", "W -1.82 -2.23 -1.28", "W 1.82 -2.23 1.29", "W -1.82 2.23 -1.29"]}}, "run_times": ["PBEsol relaxation of the host alone in the dipole's cell, with a search for lower electronic states, in our DFT code (609 atoms): 160 s on one H200.", "a search of a defect's sites and shapes, with the learned potential PET-MAD, 2 runs (216 to 609 atoms): 95 to 226 s each on 16 vCPUs (AMD EPYC, Intel Xeon).", "PBEsol relaxation of the defect in the dipole's cell, with a search for lower electronic states, in our DFT code, 5 runs (609 atoms): 121 to 132 s each on one H100.", "PBEsol single point of the host alone in the dipole's cell, on a finer mesh, in our DFT code (609 atoms): 91 s on one H200.", "PBEsol single point of the defect in the dipole's cell, on a finer mesh, in our DFT code (609 atoms): 90 s on one H200.", "PBEsol single point of the defect in the dipole's cell, on a finer mesh, in our DFT code (609 atoms): 87 s on one H100.", "r²SCAN single point of the defect in the dipole's cell, with a search for lower electronic states, in our DFT code (609 atoms): 195 s on one H100.", "r²SCAN single point of the host alone in the dipole's cell, with a search for lower electronic states, in our DFT code (609 atoms): 192 s on one H200.", "RPBE single point of the defect in the dipole's cell, with a search for lower electronic states, in our DFT code (609 atoms): 104 s on one H100.", "RPBE single point of the host alone in the dipole's cell, with a search for lower electronic states, in our DFT code (609 atoms): 109 s on one H200.", "PBEsol relaxation of the host alone in the perfect supercell, with a search for lower electronic states, in our DFT code (216 atoms): 879 s on 8 vCPUs (AMD EPYC).", "PBEsol relaxation of the defect in the perfect supercell, with a search for lower electronic states, in our DFT code (216 atoms): 1,233 s on 8 vCPUs (AMD EPYC).", "PBEsol single point of the host alone in the perfect supercell, on a finer mesh, in our DFT code (216 atoms): 26 s on one H200.", "PBEsol single point of the defect in the perfect supercell, on a finer mesh, in our DFT code (216 atoms): 24 s on one H100.", "r²SCAN single point of the defect in the perfect supercell, with a search for lower electronic states, in our DFT code (216 atoms): 2,191 s on 8 vCPUs (AMD EPYC).", "r²SCAN single point of the host alone in the perfect supercell, with a search for lower electronic states, in our DFT code (216 atoms): 1,447 s on 8 vCPUs (AMD EPYC).", "RPBE single point of the defect in the perfect supercell, with a search for lower electronic states, in our DFT code (216 atoms): 1,325 s on 8 vCPUs (AMD EPYC).", "RPBE single point of the host alone in the perfect supercell, with a search for lower electronic states, in our DFT code (216 atoms): 934 s on 8 vCPUs (AMD EPYC)."]}